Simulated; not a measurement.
{"formula": "RbPb2Cl5", "space_group": "P2_1/c", "property": "relaxed structure and ground state", "method": {"name": "vdW-DF-cx", "program": "VASP 6.6.1", "in_general": "The crystal is relaxed with density functional theory in VASP, a plane-wave PAW code, using vdW-DF-cx, a nonlocal van der Waals functional, with spin. DFT starts from a learned potential's guess (PET-MAD or PET-OMat) where that lies near the starting structure, and from the starting structure too where the guess goes far. A few collinear magnetic orders are tried wherever a moment survives, and the relaxation keeps the starting symmetry unless such an order lowers it. All this is at 0 K, for perfectly ordered crystals, without zero-point energy, spin–orbit coupling or a Hubbard U. VASP gives the energies, forces and stresses, and our own optimiser moves the atoms and the cell, with the stress corrected for the finite cutoff.", "caveats": ["Spin–orbit coupling, which is left out, may narrow this gap. In our tests on 186 insulators with lead, pooled over methods from PBE and r²SCAN to hybrids and G₀W₀, it took 0.3 eV off the gap in the median, and up to 1.4."]}, "values": {"volume_Å3_per_atom": 27.65, "density_g_per_cm3": 5.08, "formation_energy_eV_per_atom": -1.536, "band_gap_eV": 3.58, "least_direct_gap_eV": 3.71, "magnetic_order": "none"}, "structure": {"cell": {"a": 8.973, "b": 7.919, "c": 12.454, "beta": 90.15}, "sites": [["Rb", "4e", 0.0096, 0.0605, 0.3321], ["Pb", "4e", 0.2499, 0.567, 0.4935], ["Pb", "4e", 0.4952, -0.0182, 0.6756], ["Cl", "4e", 0.0407, 0.1805, 0.0753], ["Cl", "4e", 0.2802, 0.1535, 0.8108], ["Cl", "4e", 0.2725, 0.6862, 0.7208], ["Cl", "4e", 0.2834, 0.5431, 0.9983], ["Cl", "4e", 0.4571, 0.1678, 0.097]], "relaxed_in": "vdW-DF-cx", "starting_structure": "a guess, made by putting other elements into another crystal's structure, and relaxing or resizing it with learned potentials", "before_relaxation": {"space_group": "P2_1/c", "cell": {"a": 9.014, "b": 8.106, "c": 12.666, "beta": 90.12}, "sites": [["Rb", "4e", 0.0114, 0.0579, 0.3317], ["Pb", "4e", 0.2475, 0.5637, 0.4949], ["Pb", "4e", 0.4895, 0.0015, 0.6751], ["Cl", "4e", 0.0392, 0.1801, 0.0738], ["Cl", "4e", 0.2688, 0.1462, 0.8108], ["Cl", "4e", 0.2717, 0.6862, 0.7178], ["Cl", "4e", 0.2874, 0.5456, 0.9974], ["Cl", "4e", 0.4582, 0.1634, 0.1008]]}}, "notes_on_the_results": {"notes": ["Relaxed RbPb₂Cl₅: space group P2_1/c, 32 atoms in the primitive cell, 27.65 Å³ per atom, 5.08 g/cm³", "Neighbours: Rb has 9 Cl at 3.25 to 3.67 Å. Pb1 has 7 Cl at 2.88 to 3.10 Å. Pb2 has 8 Cl at 2.90 to 3.29 Å. Cl1 has 2 Pb at 2.89 and 2.90 Å (106° apart) and 3 Rb (1 at 3.25, 1 at 3.35 and 1 at 3.67 Å). Cl2 has 3 Pb (1 at 2.88, 1 at 2.90 and 1 at 3.29 Å, the nearest two 104° apart) and 2 Rb at 3.33 and 3.57 Å. Cl3 and Cl4 have 3 Pb at 2.92 to 3.13 Å and 2 Rb at 3.29 to 3.38 Å. Cl5 has 4 Pb at 2.93 to 3.10 Å.", "Formation energy: −1.536 eV per atom, from bcc Rb (space group Im-3m), fcc Pb (space group Fm-3m) and Cl₂ molecules.", "Magnetism: no moments survive from a start with parallel spins.", "Band gap (vdW-DF-cx): 3.58 eV, indirect, from Γ to a point near k = (0.07, 0.39, 0.39). The least direct gap is 3.71 eV, at a point near k = (0.04, 0.24, 0.15). Spin–orbit coupling, which is left out, may narrow this gap. In our tests on 186 insulators with lead, pooled over methods from PBE and r²SCAN to hybrids and G₀W₀, it took 0.3 eV off the gap in the median, and up to 1.4. Here k is in the reciprocal axes of the conventional cell."]}, "run_times": {"this_calculation": ["The learned potential PET-MAD, first guess at the structure, which DFT may not use (32 atoms): 14 s on 4 vCPUs (AMD EPYC).", "VASP, vdW-DF-cx single point (32 atoms, 8 k-points, spin-polarised, light settings): 4.4 min on 32 vCPUs (AMD EPYC).", "The learned potential PET-OMat, finite-difference Hessian to precondition DFT's relaxation, 2 runs (32 atoms): 14 to 16 s each on 4 vCPUs (AMD EPYC).", "VASP, vdW-DF-cx relaxation, 2 runs (32 atoms): 12 min (24 k-points, 3 steps) and 18 min (8 k-points, 6 steps) on 32 vCPUs (AMD EPYC).", "VASP, vdW-DF-cx single point with band energies (32 atoms, 12 k-points, bands at 133 k-points): 35 min on 32 vCPUs (AMD EPYC).", "Together these used 38 vCPU-hours."]}}